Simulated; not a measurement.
{"formula": "Ba4YSbO8", "space_group": "Cmmm", "property": "effective masses", "method": {"name": "r²SCAN without spin–orbit coupling or phonons, as the bare bands' conductivity masses, averaged over each edge's carriers at 300 K", "program": "The DFT code and BoltzTraP2 26.3.1", "known_error": "We have no test on bands as narrow as its holes', whose masses depend strongly on the functional, and whose real carriers often hop as small polarons, while in our tests the electrons' masses of 12 semiconductors were 8% off HSE06's."}, "notes": ["A carrier's mass is the harmonic mean over directions.", "The distance to the next band is the least at one k-point, among the states within 0.1 eV of the edge.", "Coordinates of k are in the reciprocal axes of the conventional cell.", "The remaining notes are on the crystal's structure and ground state.", "The gap in r²SCAN is typically 20 to 30% too narrow, by our tests."], "structure": {"cell": {"a": 5.933, "b": 13.514, "c": 5.962}, "sites": [["Ba", "4i", 0, 0.3528, 0], ["Ba", "4j", 0, 0.1482, 0.5], ["Y", "2a", 0, 0, 0], ["Sb", "2c", 0.5, 0, 0.5], ["O", "4i", 0, 0.1661, 0], ["O", "4j", 0, 0.3495, 0.5], ["O", "8o", 0.2616, 0, 0.2672]], "relaxed_in": "r²SCAN", "starting_structure": "a guess, made by putting other elements into another crystal's structure, and relaxing or resizing it with learned potentials"}, "values": {"electron_mass_mₑ": 0.57, "electron_masses_by_direction_mₑ": {"along a": 0.49, "along c": 0.5, "along b": 0.8}, "electron_density_of_states_mass_mₑ": 0.57, "effective_density_of_conduction_states_at_300_K_per_cm3": 1.1e+19, "conduction_bottom_at": "zone-boundary point k = (0, 1, 0)", "distance_to_the_next_conduction_band_eV": 0.74, "hole_mass_mₑ": 5.6, "hole_masses_by_direction_mₑ": {"along b": 2.5, "along a": 14, "along c": 16}, "hole_density_of_states_mass_mₑ": 5.9, "effective_density_of_valence_states_at_300_K_per_cm3": 3.6e+20, "valence_top_at": "zone-boundary point k = (0, 0, 0.5)", "distance_to_the_next_valence_band_eV": 0.19}, "ground_state": {"method": "r²SCAN", "program": "dft", "energy_above_hull_meV_per_atom": 0, "magnetic_order": "none"}, "run_times": {"this_property": ["r²SCAN single point with band energies, 2 runs (14 atoms, 36 k-points): 10 s (bands at 17 k-points) and 15 s (bands at 42 k-points) on 4 vCPUs (AMD EPYC).", "r²SCAN single point with band energies, 4 runs (14 atoms, 36 k-points): from 10 s (bands at 160 k-points) to 18 s (bands at 320 k-points) on 16 vCPUs (AMD EPYC), summing to 56 s.", "BoltzTraP2, band interpolation and Boltzmann transport (14 atoms, 5 bands, 389 irreducible k-points): 21 s on 4 vCPUs (Intel Xeon).", "Together these used 18 vCPU-minutes."]}}